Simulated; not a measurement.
{"series": "Core-level shifts of the host's atoms around a guest on a site of O next to a vacancy of O in quartz-type GeO₂", "what_changes": "the guest and the charge, and with them at times the shape or the kind of site", "about": "These values are gathered from the members' own records, and the series may have further members that aren't given here. A pair of members is compared in the methods that have both. The methods disagree on it if two put it in opposite orders, each by more than any stated margin, and it's otherwise too close to tell if one is within that margin. Signs are counted likewise. A percentage is null where the mean size is within the margin. Agreement between methods doesn't show that they're right.", "quantities": [{"quantity": "the Ge 2p shift of the defect's own Ge, or else of the one whose bonds it changes most, or if our count of bonds finds none, of the one within 5.5 Å that has the largest initial-state shift, against its own site in the perfect crystal (or, if it's on none, the mean of the sites), in eV", "methods_and_checks": ["Each is a ΔSCF shift in VASP, with a whole core hole, on r²SCAN's structure in a cell of 126 sites, and is positive for a higher binding energy. A small v is a vacancy. This method missed its lab check: r²SCAN's shifts of hosts' atoms were a mean 56% off those measured for the same bonds at surfaces, at interfaces and in films, mostly too large at charged defects and too small at neutral ones, and its shifts of guests were 89% off. That of Si–H in silicon had the wrong sign, and no metal's line was checked."], "members": [{"member": "F_O–v_O(+1)", "note": "The Ge is part of the defect itself, on no site of Ge's own or sharing one, and has 3 O at 1.74 to 2.04 Å and 1 Ge at 2.48 Å.", "r²SCAN": 0.92, "HSE06": 0.98, "PBEsol": 0.89}, {"member": "F_O–v_O(-1)", "note": "The Ge is on or near a site of its own, 1.5 Å from the nearest part of the defect, and has 3 O at 1.78 to 1.79 Å and 1 Ge at 2.48 Å.", "r²SCAN": -1.18, "HSE06": -1.19, "PBEsol": -1.12}], "agreement": {"margin": 0.1, "all methods": {"on_each_member's_sign": {"agree": 2, "disagree": 0}, "on_each_pair's_order": {"agree": 1, "disagree": 0}}, "HSE06 against r²SCAN": {"on_each_member's_sign": {"agree": 2, "disagree": 0}, "on_each_pair's_order": {"agree": 1, "disagree": 0}, "mean_difference": 0.025, "mean_absolute_difference_as_percent_of_the_mean_size": 3.3, "mean_absolute_difference_in_changes_between_members_as_percent_of_their_mean_size": 3.3}, "PBEsol against r²SCAN": {"on_each_member's_sign": {"agree": 2, "disagree": 0}, "on_each_pair's_order": {"agree": 1, "disagree": 0}, "mean_difference": 0.015, "mean_absolute_difference_as_percent_of_the_mean_size": 4.3, "mean_absolute_difference_in_changes_between_members_as_percent_of_their_mean_size": 4.3}}}, {"quantity": "the O 1s shift of any O that is bonded to H, or else of the defect's own O, or else of the one whose bonds it changes most, or if our count of bonds finds none, of the one within 5.5 Å that has the largest initial-state shift, against its own site in the perfect crystal (or, if it's on none, the mean of the sites), in eV", "methods_and_checks": ["Each is a ΔSCF shift in VASP, with a whole core hole, on r²SCAN's structure in a cell of 126 sites, and is positive for a higher binding energy. A small v is a vacancy. This method missed its lab check: r²SCAN's shifts of hosts' atoms were a mean 56% off those measured for the same bonds at surfaces, at interfaces and in films, mostly too large at charged defects and too small at neutral ones, and its shifts of guests were 89% off. That of Si–H in silicon had the wrong sign, and no metal's line was checked."], "members": [{"member": "F_O–v_O(+1)", "note": "The O is on or near a site of its own, 2.0 Å from the nearest part of the defect, and has 3 Ge at 1.85 to 2.04 Å.", "r²SCAN": 1.78, "HSE06": 1.82, "PBEsol": 1.71}, {"member": "F_O–v_O(-1)", "note": "The O is on or near a site of its own, 2.8 Å from the nearest part of the defect, and has 2 Ge at 1.73 to 1.82 Å. It was chosen for its initial-state shift.", "r²SCAN": -1.28, "HSE06": -1.32, "PBEsol": -1.23}], "agreement": {"margin": 0.1, "all methods": {"on_each_member's_sign": {"agree": 2, "disagree": 0}, "on_each_pair's_order": {"agree": 1, "disagree": 0}}, "HSE06 against r²SCAN": {"on_each_member's_sign": {"agree": 2, "disagree": 0}, "on_each_pair's_order": {"agree": 1, "disagree": 0}, "mean_difference": 0.0, "mean_absolute_difference_as_percent_of_the_mean_size": 2.6, "mean_absolute_difference_in_changes_between_members_as_percent_of_their_mean_size": 2.6}, "PBEsol against r²SCAN": {"on_each_member's_sign": {"agree": 2, "disagree": 0}, "on_each_pair's_order": {"agree": 1, "disagree": 0}, "mean_difference": -0.01, "mean_absolute_difference_as_percent_of_the_mean_size": 3.9, "mean_absolute_difference_in_changes_between_members_as_percent_of_their_mean_size": 3.9}}}]}